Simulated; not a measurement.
{"film": "amorphous InGaZnO₄ (cooled at 270 K/ps)", "defect": "an oxygen vacancy", "series": "Oxygen vacancies in amorphous InGaZnO₄ (cooled at 270 K/ps), from site to site", "method": "Plane-wave PAW DFT in our DFT code, at the one k-point (¼, ¼, ¼) and at the film's own fixed lattice. r²SCAN found the structures, with the middle of a smooth cutoff at 330 eV in the searches and then at 540 eV. HSE06, DD-PBE0 and HISS are single points at those structures, at 510 eV. DD-PBE0 has 1/ε∞ = 0.279 of exact exchange, by the film's calculated ε∞, and HISS is a double range-separated hybrid. An even number of electrons was relaxed without spin, and then tested for a lower magnetic state in r²SCAN, but in the hybrids only at saddles with a narrow gap. \"HSE06, relaxed\" is no single point, but has each structure converged again in HSE06. At each charge DFT relaxed starting structures about the site, and for a full shell that stayed there a learned potential proposed more. The lowest form at the site was taken, which needn't be the lowest in the cell. Where hops were searched, it then settled, step by step, into any lower minimum that it reaches with its electrons kept, either over less than 0.2 eV or, if that minimum is no hop away, by a way no higher than its lowest hop. Values are for the settled form unless they say otherwise. A vacancy lies at that O site of the perfect film which is left over when all O are matched to those by the least movement, so it can move while trapped electrons stay on some of the same metals. An ionised one often settles at another site, and its main level then includes that move. Annealing, which wasn't done, would let an ionised one find lower sites and the glass close up further about it, and so raise its levels. A hop moves an O or H by over 1.5 Å to another site, or changes what an H is bonded to. It keeps any trapped electrons at every minimum and saddle on its way, and in r²SCAN has a barrier back of at least 0.15 eV. Its barrier is r²SCAN's highest saddle over the start, with no zero-point energy or correction for images. Where it has several, those within 0.1 eV of that one were tested too, and some lower ones, as where its prefactor is large. Its rate adds the waiting time over any of them that lengthens the wait by a quarter or more in some method. An untested one may still be the slowest. A rate is along that one way, and counts no time in any minimum but the start. A hop's end may fall further. A single hop may be undone, so these aren't the activation energies of diffusion. Climbing-image nudged elastic bands (NEBs) ran towards the likeliest neighbouring minima. A saddle was sought at each hump, and any that converged was relaxed down both sides, until saddles, or NEBs with no hump, joined the two ends, or a few rounds had run. The lowest hops found are given, with each sort of end in turn. Rates are from harmonic transition-state theory with quantum modes and no thermal expansion, times Skodje and Truhlar's tunnelling factor for a parabolic barrier. A prefactor is one saddle's rate divided by exp(−barrier/kT), so it includes the zero-point energy, which the barrier leaves out. Every method's rate has r²SCAN's prefactor, in which any other mode within 15 cm⁻¹ of zero counts as 15. The modes are the whole cell's, at the lower cutoff. Structures and charges are r²SCAN's. In, Ga and Zn count as bonded to O within 2.65, 2.35 and 2.5 Å, and to H within 2.45, 2.2 and 2.25. A bond to O is broken or made if it passes that by 0.15 Å on both sides. Coordinates are in Å from the O, the vacant site, the H or the middle of two H.", "film's_making": "The film is modelled by 8 cubic, periodic and stoichiometric cells of 168 atoms, with no surface and no hydrogen of their own. A learned potential cooled each from a melt, at 270 K/ps from 1,900 to 700 K, at no pressure. r²SCAN relaxed the cells to zero pressure, though a cube keeps a shear stress of about 1 GPa, and aged them: it put a vacancy (neutral, and +2) or a proton at each O, or a hydride beside each metal atom, relaxed, undid that and relaxed again, and kept any form that was over 0.04 eV lower with no O–O or metal–metal bond. A wider search can still find lower ones. A sputtered or ALD film isn't made so, and its structure may differ.", "known_errors": "At 34 sites r²SCAN's search was repeated with twice the effort and another seed. Of their 50 lowest barriers, 37 stayed within 0.05 eV. The rest moved by a median of 24%, and three several-fold, mostly as the defect began in another form. At the full cutoff and with opposite finite differences, 12 hops' r²SCAN prefactors moved by 0.08 of a decade (root mean square; 20%), but the harmonic approximation itself wasn't tested. Converged again in cells eight times as large, in r²SCAN at the lower cutoff, 61 barriers moved by 0.10 eV (root mean square; 12% of their mean), and most where the defect rearranges the film widely. Nine more had saddles whose filled level lay over r²SCAN's conduction edge or within 0.3 eV of it, and at least four of those ionised. Even with their electrons kept at the defect, the nine fell by 25% on average (17% in HSE06 at those structures), and two by over 75%. At the same structures, 31 r²SCAN barriers differed in VASP by 0.05 eV (root mean square; 6%). Against the RPA at the same structures, 36 barriers of defects with H were on average 12% lower in r²SCAN, and 7 to 8% in HSE06 and DD-PBE0, while HISS's scattered by 12%. For 24 of bare vacancies, the root mean square difference was 5% in HSE06 and DD-PBE0, 10% in r²SCAN and 14% in HISS. ", "lab_check": "We found no measured barrier or rate that is known to be this defect's, so these values are unchecked. Models of films' anneals and transistors' drift that were built on like calculations have missed their tests against measurements.", "cell": {"atoms": "In24 Ga24 Zn24 O96", "side_Å": 13.01, "film's_density_g/cm³": 5.75}, "site": "cell 3, site 91 (Ga2Zn), an O that was chosen at random, apart from its cell's others", "charges": [{"charge": "+2", "start": {"vacant_O_site_in_the_perfect_film,_which_isn't_the_chosen_one": {"its_metals_(and_how_many_O_each_has)": "Ga at 1.83 Å (4 O), Zn at 2.06 Å (4 O), Zn at 2.17 Å (5 O), In at 2.24 Å (6 O)", "Bader_charge_e": -1.32, "electron's_potential_energy_over_the_mean_at_O_eV": 0.39}}, "search": "19 relaxations at neighbouring places, 42 NEBs and 45 saddles", "hops": [{"hop": "the vacancy moves", "saddles_on_the_way": 3, "at_the_highest": "a rearrangement on the way", "film's_change": {"furthest_move": "O by 1.81 Å", "move_over_0.5_Å": "11 O, 4 Zn, 1 Ga and 2 In", "bonds_broken": "2 In–O, 1 Ga–O and 6 Zn–O", "bonds_made": "3 In–O, 1 Ga–O and 3 Zn–O"}, "saddle": {"its_unstable_mode_moves_most": "Ga", "moving_O's_metals": "Zn at 1.92 Å (3 O), In at 2.06 Å (5 O), Zn at 2.13 Å (5 O)", "atoms_within_3.5_Å_of_the_moving_O_xyz": "O 0.00 0.00 0.00; Zn 0.60 1.20 1.38; In -0.22 -1.86 0.86; Zn 1.85 -0.01 -1.05; O 0.96 1.56 -1.97; Ga -2.41 -0.23 -1.32; O -1.53 -0.87 2.25; O 0.97 -1.01 -2.60; O 0.81 -3.02 -0.52; Ga 0.05 0.52 -3.15; O 3.20 0.10 0.40; O -3.12 1.00 -0.19; O 1.02 -1.80 2.57; O 1.91 2.61 1.00; O -1.70 -0.13 -2.96; O 0.16 0.98 3.29", "imaginary_wavenumber_cm⁻¹": 81}, "end": {"metals_about_the_emptied_site": "In2Ga"}, "end_over_the_start_eV": {"r²SCAN": 0.33, "HSE06": 0.25, "DD-PBE0": 0.24, "HISS": 0.18, "HSE06, relaxed": 0.25}, "barrier_eV": {"r²SCAN": 0.75, "HSE06": 0.66, "DD-PBE0": 0.64, "HISS": 0.54, "HSE06, relaxed": 0.67}, "barrier's_range_across_methods": {"eV": 0.21, "percent_of_their_mean": 32}, "zero-point_change_eV": 0.05, "rates": {"100 °C": {"prefactor_THz": 0.1, "log10_of_the_rate_per_second": {"r²SCAN": 0.9, "HSE06": 2.0, "DD-PBE0": 2.3, "HISS": 3.7, "HSE06, relaxed": 2.0}, "range_in_decades": 2.8}, "250 °C": {"prefactor_THz": 0.13, "log10_of_the_rate_per_second": {"r²SCAN": 3.9, "HSE06": 4.7, "DD-PBE0": 4.9, "HISS": 5.9, "HSE06, relaxed": 4.7}, "range_in_decades": 2.0}, "400 °C": {"prefactor_THz": 0.14, "log10_of_the_rate_per_second": {"r²SCAN": 5.5, "HSE06": 6.2, "DD-PBE0": 6.3, "HISS": 7.1, "HSE06, relaxed": 6.2}, "range_in_decades": 1.6}}}, {"hop": "the vacancy moves", "saddles_on_the_way": 3, "film's_change": {"furthest_move": "O by 2.82 Å", "move_over_0.5_Å": "8 O, 2 Zn, 1 Ga and 1 In", "bonds_broken": "1 In–O, 1 Ga–O and 5 Zn–O", "bonds_made": "2 In–O, 1 Ga–O and 3 Zn–O"}, "saddle": {"its_unstable_mode_moves_most": "O", "moving_O's_metals": "Ga at 1.89 Å (4 O), In at 2.03 Å (5 O)", "atoms_within_3.5_Å_of_the_moving_O_xyz": "O 0.00 0.00 0.00; Ga -1.69 0.18 -0.83; In 0.29 -1.66 1.13; Zn 1.55 1.36 1.67; O -2.25 1.55 0.29; O -0.94 -0.62 2.61; O -1.16 0.16 -2.60; O 1.57 1.75 -1.61; Zn 2.70 0.20 -1.02; O 1.59 -0.79 -2.37; Ga 0.60 0.76 -2.80; O 1.31 -2.81 -0.29; In -2.54 0.50 2.07; Zn 0.70 -2.49 -2.14", "imaginary_wavenumber_cm⁻¹": 100}, "end": {"metals_about_the_emptied_site": "InZn2"}, "end_over_the_start_eV": {"r²SCAN": -0.04, "HSE06": -0.09, "DD-PBE0": -0.11, "HISS": -0.23, "HSE06, relaxed": -0.08}, "barrier_eV": {"r²SCAN": 1.2, "HSE06": 1.17, "DD-PBE0": 1.17, "HISS": 1.21, "HSE06, relaxed": 1.17}, "barrier's_range_across_methods": {"eV": 0.04, "percent_of_their_mean": 4}, "zero-point_change_eV": 0.0, "rates": {"100 °C": {"prefactor_THz": 3.8, "log10_of_the_rate_per_second": {"r²SCAN": -3.7, "HSE06": -3.2, "DD-PBE0": -3.3, "HISS": -3.7, "HSE06, relaxed": -3.2}, "range_in_decades": 0.6}, "250 °C": {"prefactor_THz": 3.9, "log10_of_the_rate_per_second": {"r²SCAN": 1.0, "HSE06": 1.4, "DD-PBE0": 1.3, "HISS": 1.0, "HSE06, relaxed": 1.3}, "range_in_decades": 0.4}, "400 °C": {"prefactor_THz": 3.9, "log10_of_the_rate_per_second": {"r²SCAN": 3.6, "HSE06": 3.9, "DD-PBE0": 3.8, "HISS": 3.5, "HSE06, relaxed": 3.8}, "range_in_decades": 0.3}}}, {"hop": "the vacancy moves", "saddles_on_the_way": 3, "at_the_highest": "a rearrangement on the way", "film's_change": {"furthest_move": "O by 2.17 Å", "move_over_0.5_Å": "6 O, 3 Zn, 2 Ga and 1 In", "bonds_broken": "3 In–O, 2 Ga–O and 5 Zn–O", "bonds_made": "2 In–O, 2 Ga–O and 2 Zn–O"}, "saddle": {"its_unstable_mode_moves_most": "O", "moving_O's_metals": "Ga at 1.79 Å (3 O), Zn at 2.20 Å (5 O), In at 2.23 Å (6 O)", "atoms_within_3.5_Å_of_the_moving_O_xyz": "O 0.00 0.00 0.00; Ga 1.15 0.10 1.36; Zn 1.07 -0.81 -1.74; In -1.87 0.41 -1.15; O 0.53 -2.48 -0.87; Zn -1.08 -2.47 0.00; O -1.15 2.34 -0.79; In 1.00 2.49 -1.16; O -0.72 -0.35 -2.81; O 1.96 -1.49 1.72; O -2.71 0.31 1.28; O 2.25 0.90 -1.79; Zn -2.28 2.27 1.01; O 2.34 1.10 2.21; Ga -1.96 -0.66 2.78", "imaginary_wavenumber_cm⁻¹": 86}, "end": {"metals_about_the_emptied_site": "InGaZn2"}, "end_over_the_start_eV": {"r²SCAN": 0.28, "HSE06": 0.14, "DD-PBE0": 0.09, "HISS": -0.08, "HSE06, relaxed": 0.15}, "barrier_eV": {"r²SCAN": 1.31, "HSE06": 1.41, "DD-PBE0": 1.41, "HISS": 1.44, "HSE06, relaxed": 1.41}, "barrier's_range_across_methods": {"eV": 0.12, "percent_of_their_mean": 9}, "zero-point_change_eV": -0.02, "other_saddles_that_slow_it": [{"over_r²SCAN's_highest_eV": {"r²SCAN": 0.0, "HSE06": 0.01, "DD-PBE0": 0.02, "HISS": 0.03}, "imaginary_wavenumber_cm⁻¹": 89, "zero-point_change_eV": -0.02, "prefactor_THz": {"100 °C": 4.0, "250 °C": 3.7, "400 °C": 3.6}}], "rates": {"100 °C": {"prefactor_THz": 3.6, "log10_of_the_rate_per_second": {"r²SCAN": -5.4, "HSE06": -6.8, "DD-PBE0": -6.9, "HISS": -7.3, "HSE06, relaxed": -6.9}, "range_in_decades": 1.9}, "250 °C": {"prefactor_THz": 3.4, "log10_of_the_rate_per_second": {"r²SCAN": -0.4, "HSE06": -1.4, "DD-PBE0": -1.4, "HISS": -1.7, "HSE06, relaxed": -1.4}, "range_in_decades": 1.4}, "400 °C": {"prefactor_THz": 3.3, "log10_of_the_rate_per_second": {"r²SCAN": 2.4, "HSE06": 1.7, "DD-PBE0": 1.6, "HISS": 1.4, "HSE06, relaxed": 1.6}, "range_in_decades": 1.0}}, "notes": ["Its rates count the other saddle given too, while the barrier and the prefactor beside them are those of r²SCAN's highest alone. A height over it is from single points at both saddles, as the search left them, with spin tested only at a narrow gap. Relaxed HSE06 takes HSE06's."]}]}, {"charge": "0", "start": {"vacant_O_site_in_the_perfect_film": {"its_metals_(and_how_many_O_each_has)": "Ga at 1.87 Å (4 O), Ga at 1.88 Å (4 O), Zn at 2.00 Å (4 O)", "Bader_charge_e": -1.28, "electron's_potential_energy_over_the_mean_at_O_eV": -0.37}, "trapped_electrons": {"of_the_highest_filled_level": "Ga with 3 O has 11% (and gains 0.49 e), Zn with 2 O has 11% (and gains 0.38 e), Ga with 3 O has 11% (and gains 0.43 e)", "closest_of_those_metals": "Ga–Zn at 2.54 Å, against 3.01 in the perfect film"}}, "search": "12 relaxations at neighbouring places, 34 NEBs and 31 saddles", "ionising": "It can give electrons to the conduction band. In r²SCAN the lowest such way found has its top 0.39 eV over the start. That is only an upper bound, and has no rate, since the band lies well over its true edge at this k-point.", "hops": [{"hop": "the O about it rearrange, while its electrons stay on the same two metals", "saddles_on_the_way": 4, "at_the_highest": "a rearrangement on the way", "film's_change": {"furthest_move": "O by 1.97 Å", "move_over_0.5_Å": "5 O, 5 Zn and 1 Ga", "bonds_broken": "2 In–O and 4 Zn–O", "bonds_made": "1 In–O and 7 Zn–O"}, "saddle": {"its_unstable_mode_moves_most": "O", "moving_O's_metals": "Ga at 1.86 Å (3 O), Zn at 1.93 Å (5 O), In at 2.20 Å (6 O)", "atoms_within_3.5_Å_of_the_moving_O_xyz": "O 0.00 0.00 0.00; Ga 0.18 -0.43 1.80; Zn 0.52 -1.12 -1.48; In 0.47 1.95 -0.90; O -1.73 1.98 -0.65; O 2.00 0.77 -1.75; O -0.07 -2.81 -0.63; In -2.72 0.13 -1.13; O -1.36 -0.73 -2.56; O 1.58 0.54 2.57; O 1.34 -1.95 2.03; O 1.16 2.94 0.87; Zn -1.67 -2.84 0.24; Zn 3.36 0.21 -0.59", "imaginary_wavenumber_cm⁻¹": 40}, "end": {"trapped_electrons": {"of_the_highest_filled_level": "Ga with 3 O has 18% (and gains 0.62 e), Ga with 3 O has 17% (and gains 0.54 e)", "closest_of_those_metals": "Ga–Ga at 2.46 Å, against 3.17 in the perfect film"}, "metals_about_the_emptied_site": "InGaZn2"}, "end_over_the_start_eV": {"r²SCAN": -0.07, "HSE06": -0.08, "DD-PBE0": -0.08, "HISS": -0.04, "HSE06, relaxed": -0.08}, "barrier_eV": {"r²SCAN": 0.38, "HSE06": 0.39, "DD-PBE0": 0.39, "HISS": 0.39}, "barrier's_range_across_methods": {"eV": 0.01, "percent_of_their_mean": 3}, "zero-point_change_eV": -0.02, "other_saddles_that_slow_it": [{"over_r²SCAN's_highest_eV": {"r²SCAN": -0.06, "HSE06": -0.03, "DD-PBE0": -0.02, "HISS": 0.03}, "imaginary_wavenumber_cm⁻¹": 66, "zero-point_change_eV": -0.04, "prefactor_THz": {"100 °C": 140.0, "250 °C": 130.0, "400 °C": 130.0}}], "rates": {"100 °C": {"prefactor_THz": 95.0, "log10_of_the_rate_per_second": {"r²SCAN": 8.8, "HSE06": 8.6, "DD-PBE0": 8.6, "HISS": 8.3}, "range_in_decades": 0.5}, "250 °C": {"prefactor_THz": 97.0, "log10_of_the_rate_per_second": {"r²SCAN": 10.3, "HSE06": 10.1, "DD-PBE0": 10.1, "HISS": 9.8}, "range_in_decades": 0.4}, "400 °C": {"prefactor_THz": 98.0, "log10_of_the_rate_per_second": {"r²SCAN": 11.0, "HSE06": 10.9, "DD-PBE0": 10.9, "HISS": 10.7}, "range_in_decades": 0.3}}, "notes": ["At the saddle, relaxing in HSE06 led to another structure, with a move of 0.6 Å, so that has no value.", "Its rates count the other saddle given too, while the barrier and the prefactor beside them are those of r²SCAN's highest alone. A height over it is from single points at both saddles, as the search left them, with spin tested only at a narrow gap."]}]}], "note_on_the_runs": "A run of rough relaxations has up to four, with the time of all and the steps of the longest.", "run_times": ["rough r²SCAN relaxations of a search, in our DFT code, 9 runs (167 atoms): 228 to 445 s each on 8 vCPUs (AMD EPYC).", "rough r²SCAN bands, with their saddles and descents, in our DFT code, 76 runs (167 atoms): 89 to 1,818 s each on 8 vCPUs (AMD EPYC).", "r²SCAN saddle search and single point, in our DFT code, 5 runs (167 atoms): 280 to 601 s each on 8 vCPUs (AMD EPYC).", "single points in HSE06, DD-PBE0, HISS, with the search for lower states, in our DFT code, 8 runs (167 atoms): 38 to 47 s each on one H200.", "HSE06 saddle search and single point, in our DFT code, 4 runs (167 atoms): 27 to 73 s each on one H200.", "r²SCAN relaxation and single point, in our DFT code, 4 runs (167 atoms): 213 to 249 s each on 8 vCPUs (AMD EPYC).", "HSE06 relaxation and single point, in our DFT code, 4 runs (167 atoms): 23 to 28 s each on one H200.", "the whole cell's rough r²SCAN force constants, by finite differences, in our DFT code, 6 runs (167 atoms): 165 to 201 s each on one H200.", "the whole cell's rough r²SCAN force constants, by finite differences, in our DFT code, 2 runs (167 atoms): 180 to 183 s each on one H100.", "single points in r²SCAN, HSE06, DD-PBE0, HISS, with the search for lower states, in our DFT code, 4 runs (167 atoms): 41 to 63 s each on one H100."]}